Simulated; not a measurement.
{"series": "Reactions of Sn(N(CH3)2)4 in the gas: abstraction at C–H", "what_changes": "the other molecule", "about": "These values are gathered from the members' own records, and the series may have further members that aren't given here. A pair of members is compared in the methods that have both. The methods disagree on it if two put it in opposite orders, each by more than any stated margin, and it's otherwise too close to tell if one is within that margin. Signs are counted likewise. A percentage is null where the mean size is within the margin. Agreement between methods doesn't show that they're right.", "quantities": [{"quantity": "the reaction's enthalpy at 298 K, in kJ/mol", "methods_and_checks": ["Single points in def2-TZVPD in PySCF, on ωB97X-D3(BJ) structures (or in a few cases ωB97X-V's) that the learned potential OrbMol-v2 proposed, with harmonic thermal terms. Each is one reaction of free molecules in the gas, which was listed by rule, and the pair may react faster in another way. Against measurements on small molecules, ωB97M-V missed three of our five marks. Its reaction enthalpies are off by 7 kJ/mol on average (8%) in 27 cases with no transition metal, which passed, and by 20 (24%) in 14 with one, which missed. Its 16 rates of abstraction are off threefold on average, which passed. Its 12 other rates are off twentyfold, and their changes between like cases by 106%, which missed. The worst are its only two of transition metals: Ti(NMe2)4 with NH3 is ten million times too slow, for no known reason, and Fe(CO)4 with H2, which changes spin, 20,000 times too fast. Its 20 activation energies are off by 7 kJ/mol (42%), which missed. In that order CCSD(T), which lacks that Ti case, is off by 6%, 16%, elevenfold, eightfold and 21%. Four more cases have no calculated rate. Nearly all the rates are of silanes and germanes, and none is of Mo, W, Ru, Rh or Ir, nor of an exchange between centres, a silylation, an addition to an oxo or a transfer of O."], "members": [{"member": "Sn(N(CH3)2)4 + CH3 → Sn(CH3NCH2)(N(CH3)2)3 + CH4", "ωB97M-V": -64.6, "PW6B95-D3(BJ)": -70.6, "PBE0-D3(BJ)": -64.5, "r²SCAN-D4": -62.0}, {"member": "Sn(N(CH3)2)4 + H → Sn(CH3NCH2)(N(CH3)2)3 + H2", "ωB97M-V": -57.0, "PW6B95-D3(BJ)": -62.4, "PBE0-D3(BJ)": -53.4, "r²SCAN-D4": -70.8}, {"member": "Sn(N(CH3)2)4 + OH → Sn(CH3NCH2)(N(CH3)2)3 + H2O", "ωB97M-V": -115.5, "PW6B95-D3(BJ)": -117.8, "PBE0-D3(BJ)": -116.3, "r²SCAN-D4": -120.4}], "agreement": {"margin": 4.0, "all methods": {"on_each_member's_sign": {"agree": 3, "disagree": 0}, "on_each_pair's_order": {"agree": 2, "disagree": 1}}, "PW6B95-D3(BJ) against ωB97M-V": {"on_each_member's_sign": {"agree": 3, "disagree": 0}, "on_each_pair's_order": {"agree": 3, "disagree": 0}, "mean_difference": -4.57, "mean_absolute_difference_as_percent_of_the_mean_size": 5.8, "mean_absolute_difference_in_changes_between_members_as_percent_of_their_mean_size": 6.3}, "PBE0-D3(BJ) against ωB97M-V": {"on_each_member's_sign": {"agree": 3, "disagree": 0}, "on_each_pair's_order": {"agree": 3, "disagree": 0}, "mean_difference": 0.967, "mean_absolute_difference_as_percent_of_the_mean_size": 1.9, "mean_absolute_difference_in_changes_between_members_as_percent_of_their_mean_size": 7.5}, "r²SCAN-D4 against ωB97M-V": {"on_each_member's_sign": {"agree": 3, "disagree": 0}, "on_each_pair's_order": {"agree": 2, "disagree": 1}, "mean_difference": -5.37, "mean_absolute_difference_as_percent_of_the_mean_size": 9.0, "mean_absolute_difference_in_changes_between_members_as_percent_of_their_mean_size": 28.0}}}, {"quantity": "the enthalpy of the fastest path's highest saddle over the free reactants at 298 K, in kJ/mol", "methods_and_checks": ["Single points in def2-TZVPD in PySCF, on ωB97X-D3(BJ) structures (or in a few cases ωB97X-V's) that the learned potential OrbMol-v2 proposed, with harmonic thermal terms. Each is one reaction of free molecules in the gas, which was listed by rule, and the pair may react faster in another way. Against measurements on small molecules, ωB97M-V missed three of our five marks. Its reaction enthalpies are off by 7 kJ/mol on average (8%) in 27 cases with no transition metal, which passed, and by 20 (24%) in 14 with one, which missed. Its 16 rates of abstraction are off threefold on average, which passed. Its 12 other rates are off twentyfold, and their changes between like cases by 106%, which missed. The worst are its only two of transition metals: Ti(NMe2)4 with NH3 is ten million times too slow, for no known reason, and Fe(CO)4 with H2, which changes spin, 20,000 times too fast. Its 20 activation energies are off by 7 kJ/mol (42%), which missed. In that order CCSD(T), which lacks that Ti case, is off by 6%, 16%, elevenfold, eightfold and 21%. Four more cases have no calculated rate. Nearly all the rates are of silanes and germanes, and none is of Mo, W, Ru, Rh or Ir, nor of an exchange between centres, a silylation, an addition to an oxo or a transfer of O."], "members": [{"member": "Sn(N(CH3)2)4 + CH3 → Sn(CH3NCH2)(N(CH3)2)3 + CH4", "ωB97M-V": 30.1, "PW6B95-D3(BJ)": 17.3, "PBE0-D3(BJ)": 13.3, "r²SCAN-D4": 12.5}, {"member": "Sn(N(CH3)2)4 + H → Sn(CH3NCH2)(N(CH3)2)3 + H2", "ωB97M-V": 8.0, "PW6B95-D3(BJ)": -3.3, "PBE0-D3(BJ)": -7.0, "r²SCAN-D4": -24.0}], "agreement": {"margin": 4.0, "all methods": {"on_each_member's_sign": {"agree": 1, "disagree": 1}, "on_each_pair's_order": {"agree": 1, "disagree": 0}}, "PW6B95-D3(BJ) against ωB97M-V": {"on_each_member's_sign": {"agree": 1, "disagree": 0, "too_close_to_tell": 1}, "on_each_pair's_order": {"agree": 1, "disagree": 0}, "mean_difference": -12.1, "mean_absolute_difference_as_percent_of_the_mean_size": 63.3, "mean_absolute_difference_in_changes_between_members_as_percent_of_their_mean_size": 6.8}, "PBE0-D3(BJ) against ωB97M-V": {"on_each_member's_sign": {"agree": 1, "disagree": 1}, "on_each_pair's_order": {"agree": 1, "disagree": 0}, "mean_difference": -15.9, "mean_absolute_difference_as_percent_of_the_mean_size": 83.5, "mean_absolute_difference_in_changes_between_members_as_percent_of_their_mean_size": 8.1}, "r²SCAN-D4 against ωB97M-V": {"on_each_member's_sign": {"agree": 1, "disagree": 1}, "on_each_pair's_order": {"agree": 1, "disagree": 0}, "mean_difference": -24.8, "mean_absolute_difference_as_percent_of_the_mean_size": 130.2, "mean_absolute_difference_in_changes_between_members_as_percent_of_their_mean_size": 65.2}}}]}